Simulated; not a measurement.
{"material": "Pnma PtSi(011) on R-3m YOF(01-12)", "family": "metals on semiconductors and insulators", "design": {"substrate": "YOF", "film": "PtSi", "fit": 1}, "method": "One abrupt interface between two stoichiometric slabs in vacuum, at 0 K, with the film strained to the substrate. Indices are on the axes of each space group's standard setting. Each crystal was relaxed beforehand in r²SCAN+rVV10 in VASP. The learned potential PET-MAD ranked its faces and endings, and with D3 chose the arrangement, and but for magnetic metals and some other magnets set the film's thinning and inner displacements and each slab's far face, which DFT holds as they are. r²SCAN+rVV10 in our DFT code (PAW, 480 eV, dipole correction) relaxed up to 6 Å on each side of the interface, and the same atoms of each slab alone, for up to three pairs of endings. The values are those of the pair with the highest work of separation less the cost of its two cuts, which is the potential's less what the bare slabs gain in DFT. Band edges are those of the unstrained bulk crystals in HSE06, plus any spin–orbit shift from r²SCAN in VASP, lined up by the atoms' potentials in each slab's middle, and followed to the interface along any field there.", "check_against_measurements": {"summary": "The barriers were compared with published measurements on 249 pairs, whatever face was measured and with a pair's two barriers related by its measured gap, and were 0.45 eV off for electrons and 0.53 for holes (root mean square), with the largest misses on wide gaps. Their differences between two substrates under one metal beat predicting none, though for electrons only narrowly without the gaps of over 5 eV, but those between two metals on one substrate didn't: they were 0.44 eV off against 0.38, though 70% of those measured at 0.2 eV or more had the right sign. The works were compared with those of 62 pairs, mostly from liquid drops on ceramics or glass and then raised by 28% (the median by which the solid metals' calculated surface energies exceed their liquids' measured surface tensions), and were 0.76 J/m² too high on average, most of all on nitrides, SiC and diamond, and their differences were worse than predicting none (1.04 against 0.54 J/m²). The dipole is unchecked. Where two metals' barriers were calculated to differ by 0.65 eV or more, the measured difference was typically a third of that, so a ranking of metals is the calculation's, and may not hold in real contacts. The 25 electron barriers that were calculated at 0.6 eV or less, with 1.5 eV or more for holes, were 0.5 eV too low on average. About a fifth of the library was added after this comparison: most of its magnets, ordered alloys and semimetals, every crystal of over 24 atoms, and those with Pr, Nd or a noble gas. Eleven electron barriers with those metals, seven of them Cr's, were then 0.77 eV off, or 0.43 without Cr on BN, which was 2.2 eV too low. Three more were stopped unfinished.", "properties": {"electron barrier": {"bar": "missed, with an error in a change of substrate of 0.63 eV, against a bar of 0.40 and 1.31 for predicting no change", "least_change_taken_as_resolved": "0.65 eV"}, "hole barrier": {"bar": "missed, with an error in a change of substrate of 0.80 eV, against a bar of 0.40 and 1.71 for predicting no change", "least_change_taken_as_resolved": "0.8 eV"}}, "failed": {"a barrier's change between two metals on one substrate": "an error of 0.44 eV, against a bar of 0.40 and 0.38 for predicting no change", "work of separation": "an error in a change of 1.04 J/m², against a bar of 0.45 and 0.54 for predicting no change"}}, "known_limit": "Against measurements of liquid metals on crystals with a gap, this method's works of separation did worse than predicting no change. They are those of ideal, clean faces, and can be many times the measured ones, above all on diamond, SiC and nitrides. Our DFT code often warns that a k-mesh, which is shifted off Γ, lacks the crystal's symmetry. For 107 bulk crystals with that warning, the HSE06 gaps were within 0.1 eV of VASP's. Its effect on the slabs is untested.", "warnings": ["Nothing tests how far the two crystals would react in time, or whether this interface could be grown. Other faces, endings or oxygen contents can give very different values."], "substrate": {"formula": "YOF", "space_group": "R-3m", "lattice_lengths_A": [3.786, 3.786, 18.832], "face": "(01-12)", "cells_in_the_ending": 1, "outer_planes_before_relaxing": "OF, Y₂ at 0.8 Å, OF at 1.6 Å", "on_the_relaxed_bare_face": "each element's outermost atom lies at a depth of 0.0 Å for F, 0.1 Å for O and 0.9 Å for Y", "hse06_gap_eV": 6.66, "r2scan_rvv10_gap_without_spin_orbit_coupling_eV": 5.47, "spin_orbit_coupling_included": true, "bare_ionisation_energy_eV": 7.59, "bare_electron_affinity_eV": 0.93}, "film": {"formula": "PtSi", "space_group": "Pnma", "lattice_lengths_A": [5.611, 3.606, 5.932], "face": "(011)", "cells_in_the_ending": 1, "outer_planes_before_relaxing": "Si₂, Pt₂ at 0.9 Å, Pt₂ at 1.2 Å, Si₂ at 2.1 Å", "on_the_relaxed_bare_face": "each element's outermost atom lies at a depth of 0.0 Å for Si and 1.0 Å for Pt", "note": "The lattice lengths are the unstrained crystal's, and the bare levels the strained film's.", "bare_work_function_eV": 5.03}, "fit": "2 cells of PtSi(011) on 3 of YOF(01-12), with [01-1] along [01-1-1], in 75.5 Å² and 172 atoms; the film is strained by +1.2% and −4.2% in the plane and +1.6% along its normal", "values": {"electron_barrier_eV": 2.13, "hole_barrier_eV": 4.53, "work_of_separation_J_per_m2": 1.1, "shortest_distance_across_A": 1.7, "interface_dipole_eV": 1.97}, "standard_errors": {}, "definitions": {"electron_barrier_eV": "The substrate's conduction edge less the Fermi level.", "hole_barrier_eV": "The Fermi level less the substrate's valence edge.", "work_of_separation_J_per_m2": "The energy to part the interface into two relaxed slabs, with the film still strained.", "shortest_distance_across_A": "The shortest distance between an atom of the substrate and one of the film.", "interface_dipole_eV": "How far joining raises the film's levels against the substrate's, from where a common vacuum level puts them."}, "search": ["the learned potential PET-MAD, with D3's dispersion, relaxed 32 placings, and has a work of separation of 1.43 J/m² for this one", "YOF ends, before relaxing and in one cell of its face, in OF, Y₂ at 0.8 Å, OF at 1.6 Å", "PtSi ends, before relaxing and in one cell of its face, in Si₂, Pt₂ at 0.9 Å, Pt₂ at 1.2 Å, Si₂ at 2.1 Å"], "other_endings": [], "bonding": "shortest distance across 1.70 Å (Si–O, the film's atom first); contacts within 1.17 times their covalent radii and 0.7 Å of both atoms' shortest: Si–O 2.6 per nm² at 1.70–1.72 Å, Si–F 1.3 per nm² at 1.77 Å, Si–Y 1.3 per nm² at 2.90 Å, Pt–Y 5.3 per nm² at 3.34–3.73 Å", "structure": {"cell_A": [[0.0, 6.647, 0.0], [-11.358, 0.0, 0.0], [0.0, 0.0, 43.2]], "symbols": "O F Y Y F O O F Y Y F O O F Y Y F O O F Y Y F O O F Y Y F O O F Y Y F O O F Y Y F O O F Y Y F O O F Y Y F O O F Y Y F O O F Y Y F O O F Y Y F O O F Y Y F O O F Y Y F O O F Y Y F O O F Y Y F O O F Y Y F O O F Y Y F O Si Si Pt Pt Pt Pt Si Si Si Si Pt Pt Pt Pt Si Si Si Si Pt Pt Pt Pt Si Si Si Si Pt Pt Pt Pt Si Si Si Si Pt Pt Pt Pt Si Si Si Si Pt Pt Pt Pt Si Si Si Si Pt Pt Pt Pt Si Si Si Si Pt Pt Pt Pt Si Si", "substrate_atoms": 108, "positions_from_the_learned_potential_A": [[-7.57, 4.6, 6.67], [-5.68, 1.25, 6.52], [-7.57, 2.54, 7.41], [-5.68, 5.51, 7.43], [-3.79, 0.27, 8.14], [-5.68, 3.37, 8.25], [-5.68, 5.73, 9.68], [-7.57, 2.28, 9.77], [-5.68, 3.61, 10.47], [-3.79, 6.62, 10.54], [-5.68, 1.32, 11.24], [-3.79, 4.49, 11.32], [-7.57, 0.18, 12.81], [-5.68, 3.33, 12.87], [-7.57, 4.68, 13.56], [-5.68, 1.06, 13.66], [-3.79, 2.41, 14.35], [-5.68, 5.57, 14.41], [-5.68, 1.26, 15.91], [-7.57, 4.41, 15.97], [-5.68, 5.76, 16.66], [-7.57, 2.14, 16.76], [-5.68, 3.49, 17.45], [-3.79, 6.64, 17.51], [-7.6, 2.34, 19.06], [-5.71, 5.45, 19.11], [-7.59, 0.18, 19.73], [-5.68, 3.2, 19.82], [-3.8, 4.51, 20.58], [-5.66, 1.02, 20.59], [-5.75, 3.39, 22.05], [-7.59, 0.03, 22.25], [-5.59, 1.19, 22.77], [-7.54, 4.36, 22.97], [-5.56, 5.63, 23.45], [-3.82, 2.14, 23.49], [-3.78, 4.6, 6.67], [-1.89, 1.25, 6.52], [-3.78, 2.54, 7.41], [-1.89, 5.51, 7.43], [-0.0, 0.27, 8.14], [-1.89, 3.37, 8.25], [-1.89, 5.73, 9.68], [-3.78, 2.28, 9.77], [-1.89, 3.61, 10.47], [-0.0, 6.62, 10.54], [-1.89, 1.32, 11.24], [-0.0, 4.49, 11.32], [-3.79, 0.18, 12.81], [-1.89, 3.33, 12.87], [-3.79, 4.68, 13.56], [-1.89, 1.06, 13.66], [-0.0, 2.41, 14.35], [-1.89, 5.57, 14.41], [-1.89, 1.26, 15.91], [-3.79, 4.41, 15.97], [-1.89, 5.76, 16.66], [-3.79, 2.14, 16.76], [-1.89, 3.49, 17.45], [-0.0, 6.64, 17.51], [-3.78, 2.34, 19.02], [-1.86, 5.48, 19.13], [-3.78, 0.18, 19.71], [-1.9, 3.24, 19.82], [-11.26, 4.62, 20.69], [-1.89, 1.11, 20.57], [-1.84, 3.5, 22.12], [-3.64, 6.49, 22.12], [-1.99, 1.33, 22.74], [-3.88, 4.2, 22.92], [-1.95, 5.68, 23.88], [-0.2, 2.21, 23.94], [-11.36, 4.6, 6.67], [-9.47, 1.25, 6.52], [-11.35, 2.54, 7.41], [-9.46, 5.51, 7.43], [-7.57, 0.27, 8.14], [-9.46, 3.37, 8.25], [-9.46, 5.73, 9.68], [-11.36, 2.28, 9.77], [-9.46, 3.61, 10.47], [-7.57, 6.62, 10.54], [-9.46, 1.32, 11.24], [-7.57, 4.49, 11.32], [-11.36, 0.18, 12.81], [-9.47, 3.33, 12.87], [0.0, 4.68, 13.56], [-9.47, 1.06, 13.66], [-7.57, 2.41, 14.35], [-9.47, 5.57, 14.41], [-9.47, 1.26, 15.91], [-11.36, 4.41, 15.97], [-9.47, 5.76, 16.66], [0.0, 2.14, 16.76], [-9.47, 3.49, 17.45], [-7.57, 6.64, 17.51], [-11.33, 2.37, 19.05], [-9.47, 5.5, 19.09], [-11.35, 0.21, 19.73], [-9.46, 3.2, 19.89], [-7.67, 4.62, 20.67], [-9.49, 1.04, 20.73], [-9.47, 3.29, 22.29], [-0.11, 6.64, 22.31], [-9.46, 1.19, 22.96], [-11.31, 4.32, 22.97], [-9.55, 5.62, 23.49], [-7.33, 2.22, 23.89], [-4.77, 0.88, 36.67], [-3.86, 4.21, 36.68], [-2.89, 2.21, 35.85], [-5.75, 5.53, 35.85], [-2.95, 6.11, 35.54], [-0.01, 2.79, 35.54], [-1.08, 0.82, 34.77], [-1.87, 4.14, 34.77], [-4.7, 5.84, 33.72], [-3.92, 2.52, 33.72], [-2.89, 0.54, 32.85], [-5.73, 3.86, 32.85], [-2.86, 4.39, 32.47], [-0.08, 1.07, 32.47], [-1.03, 5.72, 31.57], [-1.91, 2.4, 31.58], [-4.72, 4.07, 30.63], [-3.89, 0.75, 30.62], [-2.91, 5.4, 29.71], [-5.7, 2.08, 29.71], [-2.92, 2.62, 29.32], [-0.05, 5.94, 29.39], [-1.12, 3.96, 28.56], [-1.86, 0.64, 28.53], [-4.7, 2.4, 27.37], [-3.94, 5.74, 27.37], [-2.84, 3.79, 26.52], [-5.83, 0.42, 26.63], [-2.83, 1.07, 26.39], [-0.03, 4.35, 26.45], [-0.8, 2.31, 25.53], [-1.83, 5.72, 25.66], [-10.44, 0.88, 36.67], [-9.54, 4.21, 36.68], [-8.57, 2.21, 35.85], [-0.07, 5.53, 35.85], [-8.63, 6.11, 35.54], [-5.69, 2.79, 35.54], [-6.76, 0.82, 34.77], [-7.55, 4.14, 34.77], [-10.38, 5.84, 33.72], [-9.6, 2.52, 33.72], [-8.57, 0.54, 32.85], [-0.05, 3.86, 32.85], [-8.54, 4.39, 32.47], [-5.76, 1.07, 32.47], [-6.71, 5.72, 31.57], [-7.59, 2.4, 31.58], [-10.4, 4.08, 30.65], [-9.58, 0.76, 30.64], [-8.57, 5.41, 29.8], [-0.06, 2.08, 29.79], [-8.56, 2.64, 29.4], [-5.69, 5.94, 29.36], [-6.75, 3.97, 28.5], [-7.5, 0.64, 28.6], [-10.42, 2.42, 27.54], [-9.57, 5.69, 27.55], [-8.54, 3.75, 26.72], [-0.06, 0.42, 26.72], [-8.65, 1.02, 26.58], [-5.76, 4.3, 26.32], [-6.91, 2.31, 25.53], [-7.67, 5.71, 25.61]], "relaxed_positions_A": [[-7.57, 4.6, 6.67], [-5.68, 1.25, 6.52], [-7.57, 2.54, 7.41], [-5.68, 5.51, 7.43], [-3.79, 0.27, 8.14], [-5.68, 3.37, 8.25], [-5.68, 5.73, 9.68], [-7.57, 2.28, 9.77], [-5.68, 3.61, 10.47], [-3.79, 6.62, 10.54], [-5.68, 1.32, 11.24], [-3.79, 4.49, 11.32], [-7.57, 0.18, 12.81], [-5.68, 3.33, 12.87], [-7.57, 4.68, 13.56], [-5.68, 1.06, 13.66], [-3.79, 2.41, 14.35], [-5.68, 5.57, 14.41], [-5.68, 1.26, 15.91], [-7.57, 4.41, 15.97], [-5.68, 5.76, 16.66], [-7.57, 2.14, 16.76], [-5.68, 3.49, 17.45], [-3.79, 6.64, 17.51], [-7.61, 2.34, 19.03], [-5.71, 5.45, 19.07], [-7.61, 0.19, 19.76], [-5.68, 3.2, 19.81], [-3.8, 4.52, 20.53], [-5.65, 1.03, 20.53], [-5.76, 3.39, 21.98], [-7.58, 0.09, 22.15], [-5.59, 1.2, 22.74], [-7.54, 4.38, 22.92], [-5.58, 5.64, 23.23], [-3.82, 2.15, 23.37], [-3.78, 4.6, 6.67], [-1.89, 1.25, 6.52], [-3.78, 2.54, 7.41], [-1.89, 5.51, 7.43], [-0.0, 0.27, 8.14], [-1.89, 3.37, 8.25], [-1.89, 5.73, 9.68], [-3.78, 2.28, 9.77], [-1.89, 3.61, 10.47], [-0.0, 6.62, 10.54], [-1.89, 1.32, 11.24], [-0.0, 4.49, 11.32], [-3.79, 0.18, 12.81], [-1.89, 3.33, 12.87], [-3.79, 4.68, 13.56], [-1.89, 1.06, 13.66], [0.0, 2.41, 14.35], [-1.89, 5.57, 14.41], [-1.89, 1.26, 15.91], [-3.79, 4.41, 15.97], [-1.89, 5.76, 16.66], [-3.79, 2.14, 16.76], [-1.89, 3.49, 17.45], [0.0, 6.64, 17.51], [-3.77, 2.34, 18.98], [-1.86, 5.49, 19.09], [-3.77, 0.18, 19.73], [-1.88, 3.25, 19.83], [-11.25, 4.59, 20.63], [-1.88, 1.14, 20.54], [-1.83, 3.51, 22.09], [-3.61, 6.49, 22.05], [-1.98, 1.33, 22.75], [-3.88, 4.21, 22.9], [-2.03, 5.7, 23.85], [-0.16, 2.17, 23.88], [-11.36, 4.6, 6.67], [-9.47, 1.25, 6.52], [-11.35, 2.54, 7.41], [-9.46, 5.51, 7.43], [-7.57, 0.27, 8.14], [-9.46, 3.37, 8.25], [-9.46, 5.73, 9.68], [-11.36, 2.28, 9.77], [-9.46, 3.61, 10.47], [-7.57, 6.62, 10.54], [-9.46, 1.32, 11.24], [-7.57, 4.49, 11.32], [-11.36, 0.18, 12.81], [-9.47, 3.33, 12.87], [0.0, 4.68, 13.56], [-9.47, 1.06, 13.66], [-7.57, 2.41, 14.35], [-9.47, 5.57, 14.41], [-9.47, 1.26, 15.91], [-11.36, 4.41, 15.97], [-9.47, 5.76, 16.66], [0.0, 2.14, 16.76], [-9.47, 3.49, 17.45], [-7.57, 6.64, 17.51], [-11.33, 2.36, 19.01], [-9.47, 5.51, 19.05], [-11.34, 0.2, 19.78], [-9.47, 3.18, 19.93], [-7.68, 4.62, 20.61], [-9.5, 1.05, 20.69], [-9.47, 3.26, 22.26], [-0.19, 6.6, 22.25], [-9.41, 1.22, 23.08], [-11.3, 4.32, 22.99], [-9.53, 5.63, 23.18], [-7.32, 2.23, 23.8], [-4.71, 0.88, 36.63], [-3.81, 4.21, 36.64], [-2.84, 2.21, 35.81], [-5.7, 5.53, 35.81], [-2.9, 6.11, 35.5], [0.04, 2.79, 35.5], [-1.03, 0.81, 34.73], [-1.82, 4.14, 34.73], [-4.65, 5.84, 33.68], [-3.87, 2.51, 33.68], [-2.84, 0.53, 32.81], [-5.68, 3.86, 32.81], [-2.81, 4.39, 32.43], [-0.03, 1.07, 32.43], [-0.98, 5.72, 31.53], [-1.86, 2.39, 31.54], [-4.66, 4.05, 30.57], [-3.88, 0.74, 30.57], [-2.86, 5.41, 29.66], [-5.66, 2.09, 29.62], [-2.87, 2.62, 29.29], [0.01, 5.93, 29.34], [-1.07, 3.97, 28.48], [-1.79, 0.65, 28.51], [-4.66, 2.39, 27.3], [-3.89, 5.72, 27.31], [-2.81, 3.77, 26.46], [-5.74, 0.42, 26.49], [-2.76, 1.05, 26.36], [0.01, 4.33, 26.33], [-0.79, 2.3, 25.47], [-1.79, 5.7, 25.61], [-10.39, 0.88, 36.63], [-9.49, 4.21, 36.64], [-8.52, 2.21, 35.81], [-0.02, 5.53, 35.81], [-8.57, 6.11, 35.5], [-5.64, 2.79, 35.5], [-6.71, 0.81, 34.73], [-7.5, 4.14, 34.73], [-10.33, 5.84, 33.68], [-9.55, 2.51, 33.68], [-8.52, 0.53, 32.81], [-0.0, 3.86, 32.81], [-8.49, 4.39, 32.43], [-5.71, 1.07, 32.43], [-6.66, 5.72, 31.53], [-7.54, 2.39, 31.54], [-10.32, 4.06, 30.6], [-9.55, 0.73, 30.59], [-8.51, 5.4, 29.73], [-0.01, 2.09, 29.72], [-8.52, 2.61, 29.36], [-5.64, 5.93, 29.29], [-6.75, 3.98, 28.43], [-7.44, 0.64, 28.5], [-10.38, 2.41, 27.46], [-9.52, 5.68, 27.46], [-8.52, 3.72, 26.62], [-0.01, 0.39, 26.63], [-8.62, 1.0, 26.47], [-5.73, 4.29, 26.26], [-6.9, 2.31, 25.45], [-7.59, 5.71, 25.5]], "largest_force_eV_per_A": 0.073}, "run_times": ["structure search with the learned potential PET-MAD and D3 (172 atoms): 333 s on 16 vCPUs (AMD EPYC).", "r²SCAN+rVV10 potentials and edges of a bulk crystal in our DFT code (6 atoms): 11 s on 16 vCPUs (AMD EPYC).", "HSE06 band edges of a bulk crystal in our DFT code (6 atoms): 9 s on 16 vCPUs (AMD EPYC).", "r²SCAN+rVV10 relaxation of a slab in our DFT code, 3 runs (64 to 172 atoms): 94 to 1,894 s each on 16 vCPUs (Intel Xeon).", "r²SCAN+rVV10 single point of a slab in our DFT code (172 atoms): 630 s on 60 vCPUs (Intel Xeon).", "r²SCAN+rVV10 single point of a slab in our DFT code, 2 runs (64 to 108 atoms): 137 to 179 s each on 16 vCPUs (Intel Xeon)."]}